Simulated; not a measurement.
{"material": "I-42m Cu₂CdSnTe₄(001) on P2₁/c As₂Se₃(010)", "family": "junctions of semiconductors and insulators", "design": {"substrate": "As2Se3", "film": "Cu2CdSnTe4", "fit": 1}, "method": "One abrupt interface between two stoichiometric slabs in vacuum, at 0 K, with the film strained to the substrate. Indices are on the axes of each space group's standard setting. Each crystal was relaxed beforehand in r²SCAN+rVV10 in VASP. The learned potential PET-MAD ranked its faces and endings, and with D3 chose the arrangement, and but for magnetic metals and some other magnets set the film's thinning and inner displacements and each slab's far face, which DFT holds as they are. r²SCAN+rVV10 in our DFT code (PAW, 480 eV, dipole correction) relaxed up to 6 Å on each side of the interface, and the same atoms of each slab alone, for up to three pairs of endings. The values are those of the pair with the highest work of separation less the cost of its two cuts, which is the potential's less what the bare slabs gain in DFT. Band edges are those of the unstrained bulk crystals in HSE06, plus any spin–orbit shift from r²SCAN in VASP, lined up by the atoms' potentials in each slab's middle, and followed to the interface along any field there.", "check_against_measurements": {"summary": "The valence offsets were compared with published measurements on 103 pairs, whatever face was measured, and the conduction offsets on 40, many of them derived from measured gaps. They were 0.91 and 0.93 eV off (root mean square). Half of the valence offsets were within 0.38 eV, but 19 missed by over 1 eV, and the worst by 3.9 eV. Sorted afterwards, those with a face that is said to be made neutral by a partly filled plane, or with a warning of a field, did no better than predicting no change, and those with a gap of over 6 eV were about 1.2 eV off. The work and the dipole are unchecked. About a fifth of the library was added after this comparison: most of its magnets, ordered alloys and semimetals, every crystal of over 24 atoms, and those with Pr, Nd or a noble gas.", "properties": {"valence offset": {"bar": "missed, with a mean error in a change of 0.92 eV, against a bar of 0.35 and 1.76 for predicting no change", "least_change_taken_as_resolved": "0.95 eV"}, "conduction offset": {"bar": "missed, with a mean error in a change of 0.70 eV, against a bar of 0.35 and 1.42 for predicting no change", "least_change_taken_as_resolved": "0.95 eV"}}}, "warnings": ["Spin–orbit coupling may close or invert Cu₂CdSnTe₄'s gap, which these edges don't allow for, so they may be out by a few tenths of an eV.", "Nothing tests how far the two crystals would react in time, or whether this interface could be grown. Other faces, endings or oxygen contents can give very different values."], "caution": "Some of these results are doubtful; see the notes after them.", "substrate": {"formula": "As2Se3", "space_group": "P2_1/c", "lattice_lengths_A": [4.306, 9.982, 12.828], "face": "(010)", "cells_in_the_ending": 1, "outer_planes_before_relaxing": "Se₂, As₂Se at 1.0 Å, As₂Se at 2.2 Å, Se₂ at 3.0 Å", "on_the_relaxed_bare_face": "each element's outermost atom lies at a depth of 0.0 Å for Se and 0.8 Å for As", "hse06_gap_eV": 1.96, "r2scan_rvv10_gap_without_spin_orbit_coupling_eV": 1.47, "spin_orbit_coupling_included": true, "bare_ionisation_energy_eV": 5.66, "bare_electron_affinity_eV": 3.69}, "film": {"formula": "Cu2CdSnTe4", "space_group": "I-42m", "lattice_lengths_A": [6.214, 6.214, 12.35], "face": "(001)", "cells_in_the_ending": 1, "outer_planes_before_relaxing": "Cu, Te₂ at 1.3 Å (the cut goes through a plane of Cu₂, and leaves it partly filled, with Cu)", "on_the_relaxed_bare_face": "each element's outermost atom lies at a depth of 0.0 Å for Te, 0.1 Å for Cu, 1.7 Å for Cd and 1.8 Å for Sn", "note": "The lattice lengths are the unstrained crystal's, and the bare levels the strained film's.", "hse06_gap_eV": 0.51, "r2scan_rvv10_gap_without_spin_orbit_coupling_eV": 0.17, "spin_orbit_coupling_included": true, "bare_ionisation_energy_eV": 4.89, "bare_electron_affinity_eV": 4.38}, "fit": "4 cells of Cu₂CdSnTe₄(001) on 3 of As₂Se₃(010), with [100] along [101], in 156.6 Å² and 278 atoms; the film is strained by +4.0% and −2.5% in the plane and −0.9% along its normal", "values": {"valence_offset_eV": 1.09, "conduction_offset_eV": -0.37, "work_of_separation_J_per_m2": 0.27, "shortest_distance_across_A": 2.44, "interface_dipole_eV": 0.32, "alignment": "straddling (type I), with the lower conduction edge in Cu₂CdSnTe₄ and the higher valence edge in Cu₂CdSnTe₄"}, "standard_errors": {}, "definitions": {"valence_offset_eV": "The film's valence edge less the substrate's.", "conduction_offset_eV": "The film's conduction edge less the substrate's.", "work_of_separation_J_per_m2": "The energy to part the interface into two relaxed slabs, with the film still strained.", "shortest_distance_across_A": "The shortest distance between an atom of the substrate and one of the film.", "interface_dipole_eV": "How far joining raises the film's levels against the substrate's, from where a common vacuum level puts them."}, "search": ["the learned potential PET-MAD, with D3's dispersion, relaxed 32 placings, and has a work of separation of 0.28 J/m² for this one", "As₂Se₃ ends, before relaxing and in one cell of its face, in Se₂, As₂Se at 1.0 Å, As₂Se at 2.2 Å, Se₂ at 3.0 Å", "Cu₂CdSnTe₄ ends, before relaxing and in one cell of its face, in Cu, Te₂ at 1.3 Å (the cut goes through a plane of Cu₂, and leaves it partly filled, with Cu)"], "other_endings": [], "bonding": "shortest distance across 2.44 Å (Cu–Se, the film's atom first); contacts within 1.17 times their covalent radii and 0.7 Å of both atoms' shortest: Cu–Se 2.6 per nm² at 2.44–2.78 Å, Cu–As 0.6 per nm² at 2.52 Å", "structure": {"cell_A": [[-0.109, 12.122, 0.0], [-12.919, 0.0, 0.0], [0.0, 0.0, 61.44]], "symbols": "Se Se As As Se Se As As Se Se Se Se As As Se Se As As Se Se Se Se As As Se Se As As Se Se Se Se As As Se Se As As Se Se Se Se As As Se Se As As Se Se Se Se As As Se Se As As Se Se Se Se As As Se Se As As Se Se Se Se As As Se Se As As Se Se Se Se As As Se Se As As Se Se Se Se As As Se Se As As Se Se Se Se As As Se Se As As Se Se Se Se As As Se Se As As Se Se Se Se As As Se Se As As Se Se Se Se As As Se Se As As Se Se Se Se As As Se Se As As Se Se Cu Te Te Cd Sn Te Te Cu Cu Te Te Cd Sn Te Te Cu Cu Te Te Cd Sn Te Te Cu Cu Te Te Cd Sn Te Te Cu Cu Te Te Cd Sn Te Te Cu Cu Te Te Cd Sn Te Te Cu Cu Te Te Cd Sn Te Te Cu Cu Te Te Cd Sn Te Te Cu Cu Te Te Cd Sn Te Te Cu Cu Te Te Cd Sn Te Te Cu Cu Te Te Cd Sn Te Te Cu Cu Te Te Cd Sn Te Te Cu Cu Te Te Cd Sn Te Te Cu Cu Te Te Cd Sn Te Te Cu Cu Te Te Cd Sn Te Te Cu Cu Te Te Cd Sn Te Te Cu", "substrate_atoms": 150, "positions_from_the_learned_potential_A": [[-6.3, 10.37, 6.91], [-6.23, 4.96, 7.06], [-4.76, 12.05, 7.76], [-4.67, 3.3, 7.9], [-8.28, 7.64, 7.96], [-6.08, 1.57, 8.9], [-6.87, 9.35, 8.99], [-6.87, 6.02, 9.11], [-8.44, 11.0, 9.82], [-8.4, 4.33, 9.99], [-4.49, 7.92, 11.89], [-4.44, 1.18, 12.18], [-6.0, 6.2, 12.74], [-6.0, 2.86, 12.96], [-6.81, 10.65, 13.0], [-4.6, 4.59, 13.96], [-8.21, 8.92, 14.01], [-8.1, 0.13, 14.23], [-6.64, 7.25, 14.79], [-6.59, 1.86, 15.08], [-6.44, 10.26, 16.88], [-6.39, 4.88, 17.17], [-4.93, 11.99, 17.73], [-4.82, 3.2, 17.95], [-8.43, 7.53, 18.0], [-6.22, 1.47, 18.96], [-7.02, 9.26, 19.0], [-7.03, 5.93, 19.22], [-8.59, 10.94, 19.78], [-8.54, 4.2, 20.07], [-4.49, 7.92, 21.87], [-4.44, 1.18, 22.16], [-6.0, 6.2, 22.72], [-6.0, 2.86, 22.94], [-6.81, 10.65, 22.99], [-4.6, 4.59, 23.95], [-8.21, 8.92, 23.99], [-8.1, 0.13, 24.21], [-6.64, 7.25, 24.77], [-6.59, 1.86, 25.06], [-6.15, 10.31, 27.33], [-6.14, 4.91, 27.3], [-4.75, 12.01, 28.31], [-4.67, 3.21, 28.21], [-8.26, 7.58, 28.19], [-6.18, 1.57, 29.37], [-7.05, 9.34, 29.35], [-6.96, 5.84, 29.35], [-8.65, 11.09, 29.85], [-8.62, 4.13, 29.83], [-1.99, 10.37, 6.91], [-1.93, 4.96, 7.06], [-0.45, 12.05, 7.76], [-0.37, 3.3, 7.9], [-3.98, 7.64, 7.96], [-1.77, 1.57, 8.9], [-2.56, 9.35, 8.99], [-2.56, 6.02, 9.11], [-4.14, 11.0, 9.82], [-4.09, 4.33, 9.99], [-0.18, 7.92, 11.89], [-0.13, 1.18, 12.18], [-1.69, 6.2, 12.74], [-1.7, 2.86, 12.96], [-2.5, 10.65, 13.0], [-0.29, 4.59, 13.96], [-3.91, 8.92, 14.01], [-3.79, 0.13, 14.23], [-2.34, 7.25, 14.79], [-2.28, 1.86, 15.08], [-2.13, 10.26, 16.88], [-2.08, 4.88, 17.17], [-0.63, 11.99, 17.73], [-0.51, 3.2, 17.95], [-4.12, 7.53, 18.0], [-1.91, 1.47, 18.96], [-2.72, 9.26, 19.0], [-2.72, 5.93, 19.22], [-4.29, 10.94, 19.78], [-4.23, 4.2, 20.07], [-0.18, 7.92, 21.87], [-0.13, 1.18, 22.16], [-1.69, 6.2, 22.72], [-1.7, 2.86, 22.94], [-2.5, 10.65, 22.99], [-0.29, 4.59, 23.95], [-3.91, 8.92, 23.99], [-3.79, 0.13, 24.21], [-2.34, 7.25, 24.77], [-2.28, 1.86, 25.06], [-2.16, 10.33, 27.12], [-2.08, 4.89, 27.28], [-0.52, 12.03, 27.73], [-0.42, 3.22, 27.84], [-3.94, 7.56, 28.32], [-1.67, 1.52, 29.04], [-2.46, 9.23, 29.23], [-2.5, 5.91, 29.41], [-4.04, 10.84, 30.33], [-4.09, 4.24, 30.29], [-10.61, 10.37, 6.91], [-10.54, 4.96, 7.06], [-9.07, 12.05, 7.76], [-8.98, 3.3, 7.9], [-12.59, 7.64, 7.96], [-10.39, 1.57, 8.9], [-11.17, 9.35, 8.99], [-11.17, 6.02, 9.11], [-12.75, 11.0, 9.82], [-12.7, 4.33, 9.99], [-8.8, 7.92, 11.89], [-8.74, 1.18, 12.18], [-10.3, 6.2, 12.74], [-10.31, 2.86, 12.96], [-11.11, 10.65, 13.0], [-8.91, 4.59, 13.96], [-12.52, 8.92, 14.01], [-12.4, 0.13, 14.23], [-10.95, 7.25, 14.79], [-10.89, 1.86, 15.08], [-10.75, 10.26, 16.88], [-10.69, 4.88, 17.17], [-9.24, 11.99, 17.73], [-9.12, 3.2, 17.95], [-12.74, 7.53, 18.0], [-10.53, 1.47, 18.96], [-11.33, 9.26, 19.0], [-11.34, 5.93, 19.22], [-12.9, 10.94, 19.78], [-12.85, 4.2, 20.07], [-8.8, 7.92, 21.87], [-8.74, 1.18, 22.16], [-10.3, 6.2, 22.72], [-10.31, 2.86, 22.94], [-11.11, 10.65, 22.99], [-8.91, 4.59, 23.95], [-12.52, 8.92, 23.99], [-12.4, 0.13, 24.21], [-10.95, 7.25, 24.77], [-10.89, 1.86, 25.06], [-10.59, 10.25, 26.84], [-10.59, 4.96, 26.93], [-9.1, 11.99, 27.65], [-9.04, 3.25, 27.64], [-12.64, 7.59, 28.06], [-10.45, 1.53, 28.67], [-11.15, 9.29, 28.99], [-11.07, 5.96, 29.06], [-12.61, 11.06, 29.76], [-12.55, 4.22, 29.9], [-9.02, 11.8, 54.48], [-7.1, 1.28, 54.53], [-10.75, 4.1, 54.53], [-8.94, 2.67, 52.85], [-12.26, 11.77, 52.77], [-10.56, 1.16, 51.04], [-7.33, 4.2, 51.04], [-12.17, 2.68, 49.72], [-9.02, 11.77, 49.75], [-10.55, 4.19, 48.41], [-7.34, 1.17, 48.41], [-12.25, 11.77, 46.68], [-8.94, 2.68, 46.67], [-7.36, 4.19, 44.92], [-10.52, 1.17, 44.92], [-9.03, 11.77, 43.6], [-12.17, 2.68, 43.63], [-7.29, 1.16, 42.29], [-10.6, 4.2, 42.29], [-8.94, 2.68, 40.55], [-12.26, 11.77, 40.55], [-10.57, 1.16, 38.8], [-7.32, 4.2, 38.8], [-12.17, 2.68, 37.48], [-9.02, 11.77, 37.51], [-10.53, 4.19, 36.14], [-7.35, 1.18, 36.18], [-12.21, 11.84, 34.33], [-8.92, 2.67, 34.39], [-7.16, 4.05, 32.75], [-10.51, 1.26, 32.57], [-12.25, 2.98, 32.19], [-8.97, 5.74, 54.48], [-7.15, 7.34, 54.53], [-10.81, 10.16, 54.53], [-9.0, 8.73, 52.85], [-12.2, 5.71, 52.77], [-10.61, 7.22, 51.04], [-7.39, 10.26, 51.04], [-12.23, 8.74, 49.72], [-8.97, 5.71, 49.75], [-10.6, 10.25, 48.41], [-7.39, 7.23, 48.41], [-12.2, 5.71, 46.68], [-9.0, 8.74, 46.67], [-7.42, 10.25, 44.92], [-10.58, 7.23, 44.92], [-8.97, 5.71, 43.6], [-12.23, 8.74, 43.63], [-7.35, 7.22, 42.29], [-10.65, 10.26, 42.29], [-9.0, 8.74, 40.55], [-12.2, 5.71, 40.55], [-10.62, 7.22, 38.8], [-7.37, 10.26, 38.8], [-12.23, 8.74, 37.48], [-8.97, 5.71, 37.51], [-10.6, 10.24, 36.12], [-7.36, 7.21, 36.16], [-12.15, 5.75, 34.38], [-8.93, 8.73, 34.43], [-7.48, 10.45, 32.82], [-10.31, 7.08, 32.62], [-12.19, 8.62, 32.6], [-2.56, 11.8, 54.48], [-0.64, 1.28, 54.53], [-4.29, 4.1, 54.53], [-2.48, 2.67, 52.85], [-5.8, 11.77, 52.77], [-4.1, 1.16, 51.04], [-0.88, 4.2, 51.04], [-5.71, 2.68, 49.72], [-2.57, 11.77, 49.75], [-4.09, 4.19, 48.41], [-0.88, 1.17, 48.41], [-5.8, 11.77, 46.68], [-2.48, 2.68, 46.67], [-0.9, 4.19, 44.92], [-4.06, 1.17, 44.92], [-2.57, 11.77, 43.6], [-5.71, 2.68, 43.63], [-0.83, 1.16, 42.29], [-4.14, 4.2, 42.29], [-2.48, 2.68, 40.55], [-5.8, 11.77, 40.55], [-4.11, 1.16, 38.8], [-0.86, 4.2, 38.8], [-5.71, 2.68, 37.48], [-2.57, 11.77, 37.51], [-4.15, 4.25, 36.21], [-0.85, 1.16, 36.18], [-5.71, 11.87, 34.47], [-2.53, 2.7, 34.57], [-1.23, 4.44, 32.88], [-3.77, 1.01, 32.78], [-5.61, 2.33, 31.67], [-2.51, 5.74, 54.48], [-0.69, 7.34, 54.53], [-4.35, 10.16, 54.53], [-2.54, 8.73, 52.85], [-5.74, 5.71, 52.77], [-4.15, 7.22, 51.04], [-0.93, 10.26, 51.04], [-5.77, 8.74, 49.72], [-2.51, 5.71, 49.75], [-4.14, 10.25, 48.41], [-0.93, 7.23, 48.41], [-5.74, 5.71, 46.68], [-2.54, 8.74, 46.67], [-0.96, 10.25, 44.92], [-4.12, 7.23, 44.92], [-2.51, 5.71, 43.6], [-5.77, 8.74, 43.63], [-0.89, 7.22, 42.29], [-4.19, 10.26, 42.29], [-2.54, 8.74, 40.55], [-5.74, 5.71, 40.55], [-4.16, 7.22, 38.8], [-0.91, 10.26, 38.8], [-5.77, 8.74, 37.48], [-2.51, 5.71, 37.51], [-4.14, 10.24, 36.2], [-0.94, 7.24, 36.16], [-5.66, 5.81, 34.34], [-2.61, 8.72, 34.43], [-1.07, 10.26, 32.72], [-4.2, 7.41, 32.52], [-5.61, 9.33, 31.46]], "relaxed_positions_A": [[-6.3, 10.37, 6.91], [-6.23, 4.96, 7.06], [-4.76, 12.05, 7.76], [-4.67, 3.3, 7.9], [-8.28, 7.64, 7.96], [-6.08, 1.57, 8.9], [-6.87, 9.35, 8.99], [-6.87, 6.02, 9.11], [-8.44, 11.0, 9.82], [-8.4, 4.33, 9.99], [-4.49, 7.92, 11.89], [-4.44, 1.18, 12.18], [-6.0, 6.2, 12.74], [-6.0, 2.86, 12.96], [-6.81, 10.65, 13.0], [-4.6, 4.59, 13.96], [-8.21, 8.92, 14.01], [-8.1, 0.13, 14.23], [-6.64, 7.25, 14.79], [-6.59, 1.86, 15.08], [-6.44, 10.26, 16.88], [-6.39, 4.88, 17.17], [-4.93, 11.99, 17.73], [-4.82, 3.2, 17.95], [-8.43, 7.53, 18.0], [-6.22, 1.47, 18.96], [-7.02, 9.26, 19.0], [-7.03, 5.93, 19.22], [-8.59, 10.94, 19.78], [-8.54, 4.2, 20.07], [-4.49, 7.92, 21.87], [-4.44, 1.18, 22.16], [-6.0, 6.2, 22.72], [-6.0, 2.86, 22.94], [-6.81, 10.65, 22.99], [-4.6, 4.59, 23.95], [-8.21, 8.92, 23.99], [-8.1, 0.13, 24.21], [-6.64, 7.25, 24.77], [-6.59, 1.86, 25.06], [-6.18, 10.27, 27.32], [-6.16, 4.9, 27.31], [-4.79, 12.0, 28.28], [-4.68, 3.21, 28.2], [-8.25, 7.55, 28.16], [-6.17, 1.57, 29.39], [-7.05, 9.32, 29.37], [-7.0, 5.83, 29.37], [-8.66, 11.08, 29.86], [-8.63, 4.09, 29.84], [-1.99, 10.37, 6.91], [-1.93, 4.96, 7.06], [-0.45, 12.05, 7.76], [-0.37, 3.3, 7.9], [-3.98, 7.64, 7.96], [-1.77, 1.57, 8.9], [-2.56, 9.35, 8.99], [-2.56, 6.02, 9.11], [-4.14, 11.0, 9.82], [-4.09, 4.33, 9.99], [-0.18, 7.92, 11.89], [-0.13, 1.18, 12.18], [-1.69, 6.2, 12.74], [-1.7, 2.86, 12.96], [-2.5, 10.65, 13.0], [-0.29, 4.59, 13.96], [-3.91, 8.92, 14.01], [-3.79, 0.13, 14.23], [-2.34, 7.25, 14.79], [-2.28, 1.86, 15.08], [-2.13, 10.26, 16.88], [-2.08, 4.88, 17.17], [-0.63, 11.99, 17.73], [-0.51, 3.2, 17.95], [-4.12, 7.53, 18.0], [-1.91, 1.47, 18.96], [-2.72, 9.26, 19.0], [-2.72, 5.93, 19.22], [-4.29, 10.94, 19.78], [-4.23, 4.2, 20.07], [-0.18, 7.92, 21.87], [-0.13, 1.18, 22.16], [-1.69, 6.2, 22.72], [-1.7, 2.86, 22.94], [-2.5, 10.65, 22.99], [-0.29, 4.59, 23.95], [-3.91, 8.92, 23.99], [-3.79, 0.13, 24.21], [-2.34, 7.25, 24.77], [-2.28, 1.86, 25.06], [-2.17, 10.3, 27.1], [-2.11, 4.88, 27.28], [-0.54, 12.0, 27.69], [-0.43, 3.22, 27.81], [-3.96, 7.55, 28.31], [-1.66, 1.5, 29.03], [-2.49, 9.23, 29.24], [-2.52, 5.9, 29.43], [-4.06, 10.85, 30.31], [-4.09, 4.21, 30.29], [-10.61, 10.37, 6.91], [-10.54, 4.96, 7.06], [-9.07, 12.05, 7.76], [-8.98, 3.3, 7.9], [-12.59, 7.64, 7.96], [-10.39, 1.57, 8.9], [-11.17, 9.35, 8.99], [-11.17, 6.02, 9.11], [-12.75, 11.0, 9.82], [-12.7, 4.33, 9.99], [-8.8, 7.92, 11.89], [-8.74, 1.18, 12.18], [-10.3, 6.2, 12.74], [-10.31, 2.86, 12.96], [-11.11, 10.65, 13.0], [-8.91, 4.59, 13.96], [-12.52, 8.92, 14.01], [-12.4, 0.13, 14.23], [-10.95, 7.25, 14.79], [-10.89, 1.86, 15.08], [-10.75, 10.26, 16.88], [-10.69, 4.88, 17.17], [-9.24, 11.99, 17.73], [-9.12, 3.2, 17.95], [-12.74, 7.53, 18.0], [-10.53, 1.47, 18.96], [-11.33, 9.26, 19.0], [-11.34, 5.93, 19.22], [-12.9, 10.94, 19.78], [-12.85, 4.2, 20.07], [-8.8, 7.92, 21.87], [-8.74, 1.18, 22.16], [-10.3, 6.2, 22.72], [-10.31, 2.86, 22.94], [-11.11, 10.65, 22.99], [-8.91, 4.59, 23.95], [-12.52, 8.92, 23.99], [-12.4, 0.13, 24.21], [-10.95, 7.25, 24.77], [-10.89, 1.86, 25.06], [-10.58, 10.21, 26.84], [-10.61, 4.93, 26.93], [-9.11, 11.96, 27.64], [-9.05, 3.24, 27.63], [-12.64, 7.56, 28.02], [-10.44, 1.51, 28.67], [-11.18, 9.26, 28.98], [-11.09, 5.93, 29.06], [-12.65, 11.04, 29.73], [-12.58, 4.18, 29.9], [-9.01, 11.81, 54.48], [-7.09, 1.3, 54.53], [-10.74, 4.11, 54.53], [-8.93, 2.68, 52.84], [-12.25, 11.78, 52.76], [-10.55, 1.18, 51.03], [-7.32, 4.21, 51.04], [-12.16, 2.69, 49.72], [-9.01, 11.79, 49.75], [-10.54, 4.2, 48.41], [-7.33, 1.18, 48.4], [-12.24, 11.79, 46.67], [-8.93, 2.69, 46.67], [-7.35, 4.2, 44.92], [-10.51, 1.18, 44.92], [-9.01, 11.79, 43.6], [-12.16, 2.69, 43.63], [-7.28, 1.17, 42.28], [-10.58, 4.21, 42.28], [-8.93, 2.69, 40.55], [-12.24, 11.79, 40.55], [-10.56, 1.17, 38.8], [-7.31, 4.21, 38.8], [-12.16, 2.69, 37.47], [-9.01, 11.79, 37.51], [-10.52, 4.21, 36.14], [-7.34, 1.19, 36.18], [-12.2, 11.85, 34.35], [-8.92, 2.68, 34.4], [-7.15, 4.06, 32.75], [-10.5, 1.27, 32.56], [-12.25, 2.98, 32.26], [-8.96, 5.75, 54.48], [-7.14, 7.36, 54.53], [-10.79, 10.18, 54.53], [-8.99, 8.75, 52.84], [-12.19, 5.72, 52.76], [-10.6, 7.24, 51.03], [-7.38, 10.27, 51.04], [-12.22, 8.75, 49.72], [-8.96, 5.72, 49.75], [-10.59, 10.26, 48.41], [-7.38, 7.25, 48.4], [-12.19, 5.72, 46.67], [-8.99, 8.76, 46.67], [-7.41, 10.27, 44.92], [-10.57, 7.24, 44.92], [-8.96, 5.72, 43.6], [-12.22, 8.76, 43.63], [-7.33, 7.23, 42.28], [-10.64, 10.28, 42.28], [-8.99, 8.75, 40.55], [-12.19, 5.72, 40.55], [-10.61, 7.24, 38.8], [-7.36, 10.27, 38.8], [-12.22, 8.75, 37.47], [-8.96, 5.72, 37.51], [-10.59, 10.26, 36.11], [-7.35, 7.22, 36.16], [-12.13, 5.78, 34.4], [-8.92, 8.74, 34.42], [-7.46, 10.47, 32.8], [-10.3, 7.08, 32.59], [-12.17, 8.63, 32.59], [-2.55, 11.81, 54.48], [-0.63, 1.3, 54.53], [-4.28, 4.11, 54.53], [-2.47, 2.68, 52.84], [-5.79, 11.78, 52.76], [-4.09, 1.18, 51.03], [-0.86, 4.21, 51.04], [-5.7, 2.69, 49.72], [-2.55, 11.79, 49.75], [-4.08, 4.2, 48.41], [-0.87, 1.18, 48.4], [-5.78, 11.79, 46.67], [-2.47, 2.69, 46.67], [-0.89, 4.2, 44.92], [-4.05, 1.18, 44.92], [-2.56, 11.79, 43.6], [-5.7, 2.69, 43.63], [-0.82, 1.17, 42.28], [-4.12, 4.21, 42.28], [-2.47, 2.69, 40.55], [-5.78, 11.79, 40.55], [-4.1, 1.17, 38.8], [-0.85, 4.21, 38.8], [-5.7, 2.69, 37.47], [-2.55, 11.79, 37.51], [-4.14, 4.26, 36.21], [-0.84, 1.17, 36.18], [-5.69, 11.89, 34.49], [-2.51, 2.72, 34.58], [-1.21, 4.46, 32.88], [-3.75, 1.04, 32.78], [-5.61, 2.33, 31.67], [-2.5, 5.75, 54.48], [-0.68, 7.36, 54.53], [-4.34, 10.18, 54.53], [-2.53, 8.75, 52.84], [-5.73, 5.72, 52.76], [-4.14, 7.24, 51.03], [-0.92, 10.27, 51.04], [-5.76, 8.75, 49.72], [-2.5, 5.72, 49.75], [-4.13, 10.26, 48.41], [-0.92, 7.25, 48.4], [-5.73, 5.72, 46.67], [-2.53, 8.76, 46.67], [-0.95, 10.27, 44.92], [-4.11, 7.24, 44.92], [-2.5, 5.72, 43.6], [-5.76, 8.76, 43.63], [-0.88, 7.23, 42.28], [-4.18, 10.28, 42.28], [-2.53, 8.75, 40.55], [-5.73, 5.72, 40.55], [-4.15, 7.24, 38.8], [-0.9, 10.27, 38.8], [-5.76, 8.75, 37.47], [-2.5, 5.72, 37.51], [-4.13, 10.25, 36.2], [-0.94, 7.25, 36.15], [-5.64, 5.82, 34.34], [-2.61, 8.72, 34.42], [-1.05, 10.26, 32.71], [-4.19, 7.41, 32.48], [-5.6, 9.33, 31.43]], "largest_force_eV_per_A": 0.026}, "notes_on_the_results": {"known_limit": "Our DFT code often warns that a k-mesh, which is shifted off Γ, lacks the crystal's symmetry. For 107 bulk crystals with that warning, the HSE06 gaps were within 0.1 eV of VASP's. Its effect on the slabs is untested. ", "warnings": ["Cu₂CdSnTe₄'s bare levels, and so the dipole, are those of its partly filled plane, and may be far from a real surface's. So may the line-up, where the crystals hardly bond.", "The joined cell has rearranged, moving an atom of Cu in Cu₂CdSnTe₄ by 1.2 Å, and another search could end elsewhere.", "Alone, the slab of Cu₂CdSnTe₄ has rearranged, moving an atom of Cu by 1.3 Å, much as in the joined cell. Its bare levels are that slab's, and the work is measured against it."]}, "run_times": ["structure search with the learned potential PET-MAD and D3 (278 atoms): 647 s on 16 vCPUs (AMD EPYC).", "r²SCAN+rVV10 potentials and edges of a bulk crystal in our DFT code, 2 runs (8 to 20 atoms): 7 to 8 s each on 16 vCPUs (AMD EPYC).", "HSE06 band edges of a bulk crystal in our DFT code, 2 runs (8 to 20 atoms): 22 to 35 s each on 16 vCPUs (AMD EPYC, Intel Xeon).", "r²SCAN+rVV10 relaxation of a slab in our DFT code (278 atoms): 477 s on 60 vCPUs (AMD EPYC).", "r²SCAN+rVV10 single point of a slab in our DFT code (278 atoms): 348 s on 60 vCPUs (AMD EPYC).", "r²SCAN+rVV10 relaxation of a slab in our DFT code, 2 runs (128 to 150 atoms): 321 to 452 s each on 16 vCPUs (AMD EPYC, Intel Xeon).", "r²SCAN+rVV10 single point of a slab in our DFT code, 2 runs (128 to 150 atoms): 219 to 325 s each on 16 vCPUs (AMD EPYC, Intel Xeon).", "r²SCAN+rVV10 relaxation of a slab in our DFT code, with no result as it stopped with an error, 2 runs: 298 to 418 s each on 16 vCPUs (AMD EPYC).", "r²SCAN+rVV10 single point of a slab in our DFT code, with no result as it stopped with an error, 2 runs: 303 to 314 s each on 16 vCPUs (AMD EPYC)."]}